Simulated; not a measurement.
{"title": "Cl dissolved in IrO₂, between its sites and at its vacancies", "series": ["Cl in conducting borides, oxides and phosphides, at vacancies", "Cl in conducting borides, oxides and phosphides, between the sites", "Light impurities in IrO₂, at Ir vacancies", "Light impurities in IrO₂, at O vacancies", "Light impurities in IrO₂, between the sites"], "method": "Plane-wave PAW DFT in VASP 6.6.1, in a neutral periodic cell of the ideal crystal, of fixed size, with no spin–orbit coupling. The supercells have no spin, though PBEsol tested the guest's main structures for a moment. The learned potentials PET-MAD-S 1.6 and PET-OMat-S 1.0 proposed structures and shaped the optimiser's steps, and give none of the values. r²SCAN relaxed them with quicker settings: a coarse 2×2×2 k-mesh, a smearing of 0.2 eV, a cutoff of 400 eV, and softer PAW datasets, some with fewer semicore shells. Those also gave the guest's force constants, by central differences with the host held still. Its final energies are single points at 500 eV, with the recommended or harder datasets, on a 5×5×5 mesh in the coarse mesh's density (Harris's energy), extrapolated from a smearing of 0.1 eV to none. For those each structure was given any symmetry that it had within 0.1 Å, and stretched to those datasets' lattice, which was relaxed at 800 eV. r²SCAN+rVV10, PBEsol and RPBE gave single points at those structures on the coarse mesh, stretched to each one's own lattice (for r²SCAN+rVV10 only to first order, by the pressure), and take r²SCAN's correction for the mesh and its force constants. Each relaxed its own gases and elements.", "search": "Each potential relaxed the guest from starts all over the crystal and within 2.8 Å of each vacancy, and shook the lowest forms. Forms with a neighbour of another element in the vacancy, and the guest at that neighbour's site, were also sought. r²SCAN screened the unlike low ones by single points, and relaxed the likeliest. A lower form can be missed, and the guest meets no other defect or guest. Twenty random cases were searched again, harder and from another seed but with the same potentials. They gave no lower interstitial, and one trap that was 0.04 eV lower. ", "definitions": "A solution energy is that of putting one guest atom in the crystal, in the lowest form found, and is positive where that costs energy. It's static unless it has the zero-point energies, of the guest and the gas alone. At a vacancy the guest may take the empty site or lie beside it, and the removed atom joins its own pure element (face-centred cubic Ir; O₂ gas), so those energies are lower in a crystal that is poor in that element, and the sites are not for one equilibrium. A binding energy is that gained when an interstitial guest meets a vacancy that is already there. A solubility is the guests per host atom in equilibrium with 1 bar of each named gas, for an ideal gas and guests that don't meet. Above about −2 it only says how far the guest's activity must fall for the solution to be dilute, and any compound that the guest forms with the host would cap it. Values at a temperature count the guest's own harmonic vibrations and its equivalent places, but not the host's vibrations, expansion, melting or changes of phase, which can be worth a decade or two. A relaxation volume is the defect's swelling of the crystal at a fixed shape: the rise in the cell's pressure times its volume, over the bulk modulus for an even scaling of the perfect crystal. A free crystal's can differ much where the crystal is anisotropic or its atoms shift under pressure, and a small one even in sign. The strain energy is roughly what the even swelling would release, and hasn't been taken off.", "known_errors": "We found no sound measurement for this sort of guest and host, so these values are unchecked. In tests, a still finer mesh moved solution and binding energies by up to 0.07 eV (6%) in eight cases, harder datasets at 600 eV by up to 0.04 eV (1%) in six, and a self-consistent density moved five solution energies by up to 0.03 eV (1%). Seventeen metals' vacancies were within 3% of a second program's. The fine mesh's own correction can be 0.6 eV (20 to 60%), so the other methods, which borrow it, aren't wholly independent. The cell's size wasn't tested. Relaxation volumes come from the coarse mesh, and were up to 12% off for five interstitials, and probably about 20% for copper's vacancy, though one doubtful test gave 50%.", "host": {"name": "IrO₂", "structure": "rutile", "space_group": "P4_2/mnm (136)", "r²SCAN lattice constants, Å": [4.505, 4.505, 3.177], "r²SCAN bulk modulus, under a uniform stretch with no relaxation, GPa": 307, "supercell": "144 sites, about 13 Å or more from their images", "formation energy, eV per atom": {"r²SCAN": -0.89, "r²SCAN+rVV10": -0.94, "PBEsol": -0.85, "RPBE": -0.58}, "r²SCAN mean Bader charges, e": {"Ir": 1.75, "O": -0.87}}, "forms": {"as an interstitial": {"solution energy, eV": {"from Cl₂ gas": {"static": {"r²SCAN": 6.14, "r²SCAN+rVV10": 5.99, "PBEsol": 6.02, "RPBE": 6.2}, "with zero-point energies": {"r²SCAN": 6.19, "r²SCAN+rVV10": 6.04, "PBEsol": 6.07, "RPBE": 6.25}}, "from HCl, leaving H₂": {"static": {"r²SCAN": 7.12, "r²SCAN+rVV10": 6.96, "PBEsol": 6.96, "RPBE": 7.11}, "with zero-point energies": {"r²SCAN": 7.14, "r²SCAN+rVV10": 6.97, "PBEsol": 6.98, "RPBE": 7.13}}}, "agreement": "r²SCAN, r²SCAN+rVV10, PBEsol and RPBE put the static solution energy from Cl₂ gas from 5.99 to 6.20 eV, a spread of 3% of r²SCAN's value.", "log₁₀ of the solubility in this form": {"under Cl₂": {"100 °C": {"r²SCAN": -87.9, "r²SCAN+rVV10": -85.8, "PBEsol": -86.1, "RPBE": -88.7}, "400 °C": {"r²SCAN": -50.6, "r²SCAN+rVV10": -49.4, "PBEsol": -49.5, "RPBE": -51.0}, "800 °C": {"r²SCAN": -33.2, "r²SCAN+rVV10": -32.4, "PBEsol": -32.5, "RPBE": -33.5}}, "under HCl and H₂": {"100 °C": {"r²SCAN": -101.2, "r²SCAN+rVV10": -99.0, "PBEsol": -98.9, "RPBE": -101.1}, "400 °C": {"r²SCAN": -58.1, "r²SCAN+rVV10": -56.9, "PBEsol": -56.8, "RPBE": -58.1}, "800 °C": {"r²SCAN": -38.1, "r²SCAN+rVV10": -37.3, "PBEsol": -37.2, "RPBE": -38.0}}}, "r²SCAN's lowest form": {"form": "The guest is on a site of O, 0.01 Å from its centre. Site with no atom of its own within 0.7 Å: O (2.4 Å from the guest). An atom of O (2.7 Å from the guest) lies off the sites, or shares one. An atom of O (2.7 Å from the guest) lies off the sites, or shares one.", "guest's nearest atoms' distances, Å": {"Ir": [2.16, 2.21, 2.21], "O": [2.69, 2.69]}, "guest's Bader charge, e": -0.31, "guest's Bader volume, Å³": 15.0, "quanta of the guest's vibrations, meV": [10, 56, 69], "relaxation volume, Å³": 17.2, "strain energy of the fixed cell, eV": 0.18, "atoms around the guest (x y z from it, Å)": "Ir 1.52 1.52 0.00; Ir -0.86 -0.95 -1.80; Ir -0.95 -0.86 1.80; O -2.22 -1.44 0.45; O -1.44 -2.22 -0.45; O -2.29 0.45 -1.63; O 0.45 -2.29 1.63; O 0.59 -2.27 -1.68; O -2.27 0.59 1.68; O 2.32 0.59 -1.61; O 0.59 2.32 1.61; O 0.60 2.33 -1.61; O 2.33 0.60 1.61; O -1.71 2.76 0.00; O 2.76 -1.71 0.00; O -0.02 0.07 -3.28; O 0.07 -0.02 3.28; Ir -3.12 1.37 0.00; Ir 1.37 -3.12 0.00"}, "other low forms": [{"static energy over that form, eV": {"r²SCAN": 0.06, "r²SCAN+rVV10": 0.06, "PBEsol": 0.03, "RPBE": -0.06}, "in r²SCAN": {"form": "The guest is on a site of O, 0.26 Å from its centre. An atom of O (3.1 Å from the guest) lies off the sites, or shares one.", "guest's nearest atoms' distances, Å": {"Ir": [2.17, 2.21, 2.22], "O": [2.57, 2.73, 2.76, 2.81]}, "guest's Bader charge, e": -0.29, "guest's Bader volume, Å³": 15.2, "quanta of the guest's vibrations, meV": [18, 53, 66], "relaxation volume, Å³": 17.6, "strain energy of the fixed cell, eV": 0.19, "atoms around the guest (x y z from it, Å)": "Ir -1.36 -1.69 -0.03; Ir 1.13 0.79 -1.73; Ir 1.28 0.85 1.60; O 1.97 1.66 -0.11; O -0.20 2.22 1.58; O -0.27 2.18 -1.67; O -2.15 -0.75 -1.65; O -0.37 -2.44 -1.63; O -0.46 -2.46 1.58; O -2.39 -0.92 1.53; O -2.56 1.57 -0.03; O 2.48 -0.65 -1.66; O 2.58 -0.62 1.54; O -0.72 0.08 3.05; Ir -1.16 2.99 -0.04; O 0.66 -0.18 3.15; O 0.21 -0.12 -3.25; O 1.90 -2.87 -0.04"}}, {"static energy over that form, eV": {"r²SCAN": 0.09, "r²SCAN+rVV10": 0.08, "PBEsol": 0.03, "RPBE": 0.04}, "in r²SCAN": {"form": "The guest is on a site of O, 0.38 Å from its centre. An atom of O (3.0 Å from the guest) lies off the sites, or shares one.", "guest's nearest atoms' distances, Å": {"Ir": [2.18, 2.21, 2.22], "O": [2.61, 2.69, 2.71, 2.73, 2.73]}, "guest's Bader charge, e": -0.27, "guest's Bader volume, Å³": 14.7, "quanta of the guest's vibrations, meV": [26, 54, 64], "relaxation volume, Å³": 17.0, "strain energy of the fixed cell, eV": 0.18, "atoms around the guest (x y z from it, Å)": "Ir -1.85 1.16 0.12; Ir 0.76 -1.24 1.66; Ir 0.76 -1.24 -1.68; O 1.57 -2.08 -0.01; O -0.34 1.85 -1.92; O 2.17 0.15 1.61; O 2.18 0.15 -1.63; O -0.83 2.02 1.64; O -2.45 0.25 -1.60; O 1.64 2.47 -0.03; O -2.45 0.10 1.70; O -1.32 2.49 -1.12; O -0.67 -2.60 1.61; O -0.67 -2.60 -1.61; Ir 3.00 1.04 -0.01; O -0.13 -0.34 3.22; O -0.13 -0.39 -3.25"}}]}, "at the Ir vacancy": {"lone vacancy's formation energy, eV": {"r²SCAN": 3.89, "r²SCAN+rVV10": 3.99, "PBEsol": 3.05, "RPBE": 2.29}, "solution energy, with the making of the vacancy, eV": {"from Cl₂ gas": {"static": {"r²SCAN": 6.13, "r²SCAN+rVV10": 5.97, "PBEsol": 4.99, "RPBE": 5.2}, "with zero-point energies": {"r²SCAN": 6.16, "r²SCAN+rVV10": 6.0, "PBEsol": 5.02, "RPBE": 5.23}}, "from HCl, leaving H₂": {"static": {"r²SCAN": 7.1, "r²SCAN+rVV10": 6.94, "PBEsol": 5.93, "RPBE": 6.11}, "with zero-point energies": {"r²SCAN": 7.1, "r²SCAN+rVV10": 6.94, "PBEsol": 5.93, "RPBE": 6.11}}}, "binding energy, eV": {"static": {"r²SCAN": 3.91, "r²SCAN+rVV10": 4.01, "PBEsol": 4.08, "RPBE": 3.3}, "with zero-point energies": {"r²SCAN": 3.92, "r²SCAN+rVV10": 4.03, "PBEsol": 4.1, "RPBE": 3.31}}, "agreement": "r²SCAN, r²SCAN+rVV10, PBEsol and RPBE put the static binding energy from 3.30 to 4.08 eV, a spread of 20% of r²SCAN's value.", "log₁₀ of the vacancies per host atom that would trap half of the guests": {"100 °C": {"r²SCAN": -52.9, "r²SCAN+rVV10": -54.4, "PBEsol": -55.1, "RPBE": -44.6}, "400 °C": {"r²SCAN": -29.3, "r²SCAN+rVV10": -30.0, "PBEsol": -30.4, "RPBE": -24.7}, "800 °C": {"r²SCAN": -18.3, "r²SCAN+rVV10": -18.8, "PBEsol": -19.0, "RPBE": -15.4}}, "in r²SCAN": {"form": "The guest lies 0.82 Å from the nearest site, which is one of Ir. Site with no atom of its own within 0.7 Å: Ir (0.8 Å from the guest).", "guest's nearest atoms' distances, Å": {"O": [1.81, 1.81, 2.3, 2.3]}, "guest's Bader charge, e": 0.61, "guest's Bader volume, Å³": 13.3, "quanta of the guest's vibrations, meV": [31, 31, 38], "relaxation volume, Å³": 5.5, "strain energy of the fixed cell, eV": 0.02, "atoms around the guest (x y z from it, Å)": "O -0.31 0.31 1.75; O -0.31 0.31 -1.75; O 2.16 0.79 0.00; O -0.79 -2.16 0.00; O 1.47 -1.47 1.69; O 1.47 -1.47 -1.69; O -0.87 2.59 0.00; O -2.59 0.87 0.00; Ir -1.72 1.72 1.62; Ir -1.72 1.72 -1.62; Ir 0.62 -0.62 3.20; Ir 0.62 -0.62 -3.20"}}, "at the O vacancy": {"lone vacancy's formation energy, eV": {"r²SCAN": 3.6, "r²SCAN+rVV10": 3.71, "PBEsol": 3.5, "RPBE": 2.9}, "solution energy, with the making of the vacancy, eV": {"from Cl₂ gas": {"static": {"r²SCAN": 3.07, "r²SCAN+rVV10": 3.03, "PBEsol": 3.11, "RPBE": 3.01}, "with zero-point energies": {"r²SCAN": 3.12, "r²SCAN+rVV10": 3.08, "PBEsol": 3.16, "RPBE": 3.07}}, "from HCl, leaving H₂": {"static": {"r²SCAN": 4.04, "r²SCAN+rVV10": 3.99, "PBEsol": 4.04, "RPBE": 3.92}, "with zero-point energies": {"r²SCAN": 4.07, "r²SCAN+rVV10": 4.02, "PBEsol": 4.07, "RPBE": 3.94}}}, "binding energy, eV": {"static": {"r²SCAN": 6.67, "r²SCAN+rVV10": 6.67, "PBEsol": 6.41, "RPBE": 6.1}, "with zero-point energies": {"r²SCAN": 6.67, "r²SCAN+rVV10": 6.66, "PBEsol": 6.41, "RPBE": 6.09}}, "agreement": "r²SCAN, r²SCAN+rVV10, PBEsol and RPBE put the static binding energy from 6.10 to 6.67 eV, a spread of 9% of r²SCAN's value.", "log₁₀ of the vacancies per host atom that would trap half of the guests": {"100 °C": {"r²SCAN": -89.9, "r²SCAN+rVV10": -89.8, "PBEsol": -86.2, "RPBE": -82.0}, "400 °C": {"r²SCAN": -49.6, "r²SCAN+rVV10": -49.6, "PBEsol": -47.5, "RPBE": -45.3}, "800 °C": {"r²SCAN": -30.9, "r²SCAN+rVV10": -30.9, "PBEsol": -29.6, "RPBE": -28.2}}, "in r²SCAN": {"form": "The guest is on a site of O, 0.31 Å from its centre.", "guest's nearest atoms' distances, Å": {"Ir": [2.15, 2.19, 2.19], "O": [2.56, 2.72, 2.72, 2.75, 2.75]}, "guest's Bader charge, e": -0.27, "guest's Bader volume, Å³": 14.7, "quanta of the guest's vibrations, meV": [21, 56, 69], "relaxation volume, Å³": 9.8, "strain energy of the fixed cell, eV": 0.06, "atoms around the guest (x y z from it, Å)": "Ir -1.28 -1.73 0.00; Ir 1.18 0.76 1.68; Ir 1.18 0.76 -1.68; O 2.02 1.58 0.00; O -0.22 2.17 1.63; O -0.22 2.17 -1.63; O -2.10 -0.79 1.60; O -2.10 -0.79 -1.60; O -2.52 1.56 0.00; O -0.33 -2.49 1.60; O -0.33 -2.49 -1.60; O 2.53 -0.68 1.61; O 2.53 -0.68 -1.61; Ir -1.12 2.97 0.00; O 0.26 -0.15 3.21; O 0.26 -0.15 -3.21"}}}, "run_times": ["a perfect crystal, relaxed in r²SCAN in VASP, 3 runs (1 to 6 atoms): 86 to 685 s each on 32 vCPUs (AMD EPYC, Intel Xeon).", "a perfect crystal, relaxed in PBEsol in VASP, 2 runs (1 to 6 atoms): 42 to 514 s each on 32 vCPUs (AMD EPYC).", "a perfect crystal, relaxed in RPBE in VASP, 2 runs (1 to 6 atoms): 52 to 470 s each on 32 vCPUs (AMD EPYC).", "a perfect crystal, relaxed in r²SCAN+rVV10 in VASP, 2 runs (1 to 6 atoms): 92 to 683 s each on 32 vCPUs (AMD EPYC).", "a reference gas, relaxed in r²SCAN in VASP, with its vibrations, 4 runs (2 atoms): 197 to 478 s each on 16 vCPUs (AMD EPYC).", "a reference gas, relaxed in PBEsol in VASP, with its vibrations, 4 runs (2 atoms): 118 to 297 s each on 16 vCPUs (AMD EPYC).", "a reference gas, relaxed in RPBE in VASP, with its vibrations, 4 runs (2 atoms): 90 to 297 s each on 16 vCPUs (AMD EPYC).", "a reference gas, relaxed in r²SCAN+rVV10 in VASP, with its vibrations, 4 runs (2 atoms): 550 to 1,077 s each on 16 vCPUs (AMD EPYC).", "single points in r²SCAN and r²SCAN+rVV10 in VASP, with Bader charges by critic2, and r²SCAN's levels on the fine mesh, 14 runs (143 to 145 atoms): 6,309 to 17,596 s each on 32 vCPUs (AMD EPYC, Intel Xeon).", "a PBEsol single point in VASP, on the coarse mesh, 14 runs (143 to 145 atoms): 1,137 to 2,746 s each on 16 vCPUs (AMD EPYC, Intel Xeon).", "a RPBE single point in VASP, on the coarse mesh, 14 runs (143 to 145 atoms): 1,316 to 3,194 s each on 16 vCPUs (AMD EPYC, Intel Xeon).", "a search for forms and paths with the learned potential PET-MAD-S 1.6, which only proposes structures (145 atoms): 6,650 s on 8 vCPUs (AMD EPYC).", "a search for forms and paths with the learned potential PET-OMat-S 1.0, which only proposes structures (145 atoms): 2,212 s on 8 vCPUs (AMD EPYC).", "the choice of the next runs, with any further paths from the learned potential PET-MAD-S 1.6, 11 runs: 4 to 841 s each on 4 vCPUs (AMD EPYC, Intel Xeon).", "a r²SCAN single point in VASP, to screen a proposed structure, 89 runs (144 to 145 atoms): 870 to 4,228 s each on 16 vCPUs (AMD EPYC, Intel Xeon).", "a r²SCAN relaxation in VASP, with the guest's force constants, 12 runs (144 to 145 atoms): 2,550 to 8,456 s each on 32 vCPUs (AMD EPYC, Intel Xeon).", "a r²SCAN search for a saddle in VASP, with the guest's force constants and a descent to its ends, 11 runs (145 atoms): 2,913 to 18,563 s each on 32 vCPUs (AMD EPYC, Intel Xeon).", "a r²SCAN search for a saddle in VASP, from an elastic band, with the guest's force constants and a descent to its ends (145 atoms): 46,601 s on 32 vCPUs (AMD EPYC).", "PBEsol single points in VASP, with and without spin, 4 runs (144 to 145 atoms): 2,473 to 3,762 s each on 16 vCPUs (AMD EPYC, Intel Xeon).", "a search for single sites' forms with the learned potential PET-MAD-S 1.6, which only proposes structures, 2 runs (143 atoms): 1,388 to 1,789 s each on 4 vCPUs (AMD EPYC).", "a search for single sites' forms with the learned potential PET-OMat-S 1.0, which only proposes structures, 2 runs (143 atoms): 1,031 to 1,312 s each on 4 vCPUs (AMD EPYC).", "a r²SCAN relaxation in VASP, 2 runs (143 atoms): 1,878 to 2,682 s each on 32 vCPUs (AMD EPYC).", "a search for the guest's forms at a vacancy with the learned potential PET-MAD-S 1.6, which only proposes structures, 4 runs (144 atoms): 330 to 583 s each on 8 vCPUs (AMD EPYC, Intel Xeon).", "a search for the guest's forms at a vacancy with the learned potential PET-OMat-S 1.0, which only proposes structures, 2 runs (144 atoms): 319 to 435 s each on 8 vCPUs (Intel Xeon)."]}